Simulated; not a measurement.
{"formula": "ScNb3S6", "space_group": "P6_322", "property": "elastic stiffness", "method": {"name": "r²SCAN, from the stresses under strains of about 1% with the atoms relaxed, at 0 K", "program": "dft", "known_error": "In our tests of r²SCAN on semiconductors and insulators without moments, the bulk modulus was typically 6% from the measured one (167 crystals), and the shear modulus 4%, mostly too high (57). The strained cells have tetrahedra with Blöchl's correction."}, "notes": ["The constants are the independent ones, in Voigt's notation, with x along a and y in the plane of a and b.", "The first three moduli are a polycrystal's, as Hill's means of Reuss's and Voigt's bounds, and they give the sound speeds and the Debye temperature. The hydrostatic bulk modulus is a single crystal's, in the limit of zero pressure. The minimum conductivity is Cahill's estimate of what vibrations alone would carry in the same solid fully disordered, at high temperature, and isn't the crystal's.", "An elastically stable crystal can still have unstable vibrations."], "caution": "The crystal's structure or ground state is in some doubt; see the notes after the results.", "values": {"bulk_modulus_GPa": 93.7, "shear_modulus_GPa": 64.1, "young_modulus_GPa": 157, "poisson_ratio": 0.22, "elastically_stable": true, "elastic_constants_GPa": {"C11": 202, "C12": 55.6, "C13": 46.0, "C33": 153, "C44": 57.0}, "density_g_per_cm3": 4.52, "hydrostatic_bulk_modulus_GPa": 92.7, "bulk_modulus_bounds_GPa": [92.7, 94.7], "shear_modulus_bounds_GPa": [63.6, 64.7], "universal_anisotropy_index": 0.1, "bulk_over_shear_modulus": 1.46, "young_moduli_along_x_y_z_GPa": [179, 179, 137], "linear_compressibilities_along_x_y_z_per_TPa": [3.05, 3.05, 4.69], "longitudinal_sound_speed_km_per_s": 6.3, "transverse_sound_speed_km_per_s": 3.77, "mean_sound_speed_km_per_s": 4.17, "debye_temperature_K": 465, "minimum_lattice_thermal_conductivity_W_per_m_K": 1.1}, "structure": {"cell": {"a": 5.809, "c": 12.968}, "sites": [["Sc", "2c", "1/3", "2/3", 0.25], ["Nb", "2a", 0, 0, 0], ["Nb", "4f", "1/3", "2/3", 0.5012], ["S", "12i", -0.0003, 0.3317, 0.1212]], "relaxed_in": "r²SCAN", "starting_structure": "a guess, made by putting other elements into another crystal's structure, and relaxing or resizing it with learned potentials"}, "ground_state": {"method": "r²SCAN", "program": "dft", "energy_above_hull_meV_per_atom": 0, "magnetic_order": "none"}, "notes_on_the_results": {"notes": ["The remaining notes are on the crystal's structure and ground state.", "In r²SCAN, a gap as narrow as this crystal's is often half the real one, or less."]}, "run_times": {"this_property": ["r²SCAN relaxation in a fixed cell for the elastic constants, 4 runs (20 atoms, 864 k-points, 4 steps): 31 s to 1.9 min each on 16 vCPUs (AMD EPYC), summing to 4.6 min."]}}